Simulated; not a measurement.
{"series": "Core-level shifts of the host's atoms around a guest on a site of Si next to Zn on a site of Si in silicon", "what_changes": "the guest and the charge, and with them at times the shape or the kind of site", "about": "These values are gathered from the members' own records, and the series may have further members that aren't given here. A pair of members is compared in the methods that have both. The methods disagree on it if two put it in opposite orders, each by more than any stated margin, and it's otherwise too close to tell if one is within that margin. Signs are counted likewise. A percentage is null where the mean size is within the margin. Agreement between methods doesn't show that they're right.", "quantities": [{"quantity": "the Si 2p shift of the defect's own Si, or else of the one whose bonds it changes most, or if our count of bonds finds none, of the one within 5.5 Å that has the largest initial-state shift, against its own site in the perfect crystal (or, if it's on none, the mean of the sites), in eV", "methods_and_checks": ["Each is a ΔSCF shift in VASP, with a whole core hole, on r²SCAN's structure in a cell of 216 sites, and is positive for a higher binding energy. A small v is a vacancy. This method missed its lab check: r²SCAN's shifts of hosts' atoms were a mean 56% off those measured for the same bonds at surfaces, at interfaces and in films, mostly too large at charged defects and too small at neutral ones, and its shifts of guests were 89% off. That of Si–H in silicon had the wrong sign, and no metal's line was checked. In our tests on a few gas molecules, the frozen core of this PAW file for Si made Si 2p shifts about 10% larger than all-electron ΔSCF's in PySCF with bonds to F or Cl, and about 20% with bonds to O. With one k-point, atoms that should be alike beside a deep defect in silicon can differ in their places and shifts, and the most shifted of them is the one given. "], "members": [{"member": "Al_Si–Zn_Si(-1)", "note": "The Si is on or near a site of its own, 2.3 Å from the nearest part of the defect, and has 1 Zn at 2.32 Å and 3 Si at 2.33 to 2.37 Å.", "r²SCAN": -0.86, "HSE06": -0.87, "PBEsol": -0.78}, {"member": "As_Si–Zn_Si(-1)", "note": "The Si is on or near a site of its own, 2.3 Å from the nearest part of the defect, and has 1 Zn at 2.34 Å and 3 Si at 2.34 Å.", "r²SCAN": -1.01, "HSE06": -1.04, "PBEsol": -0.91}, {"member": "B_Si–Zn_Si(-1)", "note": "The Si is on or near a site of its own, 2.3 Å from the nearest part of the defect, and has 1 Zn at 2.33 Å and 3 Si at 2.33 to 2.36 Å.", "r²SCAN": -0.95, "HSE06": -0.98, "PBEsol": -0.87}, {"member": "Bi_Si–Zn_Si(-1)", "note": "The Si is on or near a site of its own, 2.3 Å from the nearest part of the defect, and has 1 Zn at 2.32 Å and 3 Si at 2.33 to 2.34 Å.", "r²SCAN": -0.97, "HSE06": -1.0, "PBEsol": -0.87}, {"member": "C_Si–Zn_Si(-2)", "note": "The Si is on or near a site of its own, 2.4 Å from the nearest part of the defect, and has 3 Si at 2.34 to 2.36 Å and 1 Zn at 2.41 Å.", "r²SCAN": -1.24, "HSE06": -1.27, "PBEsol": -1.12}, {"member": "Ga_Si–Zn_Si(-1)", "note": "The Si is on or near a site of its own, 2.3 Å from the nearest part of the defect, and has 1 Zn at 2.32 Å and 3 Si at 2.33 to 2.36 Å.", "r²SCAN": -0.89, "HSE06": -0.91, "PBEsol": -0.82}, {"member": "Ge_Si–Zn_Si(-2)", "note": "The Si is on or near a site of its own, 2.3 Å from the nearest part of the defect, and has 1 Zn at 2.33 Å and 3 Si at 2.34 Å.", "r²SCAN": -1.29, "HSE06": -1.32, "PBEsol": -1.18}, {"member": "In_Si–Zn_Si(-1)", "note": "The Si is on or near a site of its own, 2.3 Å from the nearest part of the defect, and has 1 Zn at 2.32 Å and 3 Si at 2.33 to 2.36 Å.", "r²SCAN": -0.86, "HSE06": -0.87, "PBEsol": -0.79}, {"member": "N_Si–Zn_Si(-1)", "note": "The Si is on or near a site of its own, 2.3 Å from the nearest part of the defect, and has 3 Si at 2.32 to 2.36 Å and 1 Zn at 2.34 Å. Another Si's initial-state shift in r²SCAN is the other way, +0.76 eV against this one's -0.94.", "r²SCAN": -0.96, "HSE06": -0.99, "PBEsol": -0.87}, {"member": "Pt_Si–Zn_Si(0)", "note": "The Si is on or near a site of its own, 2.3 Å from the nearest part of the defect, and has 1 Pt at 2.35 Å and 3 Si at 2.37 to 2.38 Å. Another Si's initial-state shift in r²SCAN is the other way, -0.30 eV against this one's +0.35. With the hole the far atoms feel only part of the charge that they do of a hole in the perfect crystal (72% in r²SCAN and 70% in PBEsol). So some charge may have fallen towards that hole, or another final state may lie close by, and this shift is less sure.", "r²SCAN": 0.22, "HSE06": 0.29, "PBEsol": 0.18}, {"member": "S_Si–Zn_Si(0)", "note": "The Si is on or near a site of its own, 2.3 Å from the nearest part of the defect, and has 1 S at 2.34 Å and 3 Si at 2.35 to 2.37 Å. Another Si's initial-state shift in r²SCAN is the other way, -0.73 eV against this one's +1.05. With the hole the lowest empty level lies only 0.12 eV in PBEsol above the highest filled one, at this k-point, and the far atoms feel only part of the charge that they do of a hole in the perfect crystal (71% in PBEsol). So some charge may have fallen towards that hole, or another final state may lie close by, and this shift is less sure.", "r²SCAN": 1.02, "HSE06": 1.1, "PBEsol": 0.9}, {"member": "Sb_Si–Zn_Si(-1)", "note": "The Si is on or near a site of its own, 2.3 Å from the nearest part of the defect, and has 1 Zn at 2.32 Å and 3 Si at 2.33 to 2.34 Å.", "r²SCAN": -1.0, "HSE06": -1.03, "PBEsol": -0.91}, {"member": "Se_Si–Zn_Si(0)", "note": "The Si is on or near a site of its own, 2.4 Å from the nearest part of the defect, and has 3 Si at 2.35 to 2.36 Å and 1 Se at 2.45 Å. Another Si's initial-state shift in r²SCAN is the other way, -0.73 eV against this one's +0.93. With the hole the lowest empty level lies only 0.16 eV in PBEsol above the highest filled one, at this k-point. So some charge may have fallen towards that hole, or another final state may lie close by, and this shift is less sure.", "r²SCAN": 0.86, "HSE06": 0.94, "PBEsol": 0.76}, {"member": "Sn_Si–Zn_Si(-2)", "note": "The Si is on or near a site of its own, 2.3 Å from the nearest part of the defect, and has 1 Zn at 2.31 Å and 3 Si at 2.33 to 2.34 Å.", "r²SCAN": -1.28, "HSE06": -1.31, "PBEsol": -1.17}, {"member": "Sn_Si–Zn_Si(0)", "note": "The Si is on or near a site of its own, 2.3 Å from the nearest part of the defect, and has 1 Zn at 2.31 Å and 3 Si at 2.34 to 2.36 Å."}, {"member": "Te_Si–Zn_Si(0)", "note": "The Si is on or near a site of its own, 2.6 Å from the nearest part of the defect, and has 3 Si at 2.34 to 2.36 Å and 1 Te at 2.59 Å. Another Si's initial-state shift in r²SCAN is the other way, -0.71 eV against this one's +0.71.", "r²SCAN": 0.63, "HSE06": 0.68, "PBEsol": 0.55}, {"member": "Zn_Si–Zn_Si(-2)", "note": "The Si is on or near a site of its own, 2.3 Å from the nearest part of the defect, and has 1 Zn at 2.33 Å and 3 Si at 2.33 to 2.36 Å.", "r²SCAN": -1.13, "HSE06": -1.16, "PBEsol": -1.05}]}]}